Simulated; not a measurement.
{"reaction": "Ru(C6H6) + HCl → RuH(C6H6)Cl", "what": "Oxidative addition in the gas: the metal inserts into the Cl–H bond of HCl.", "abbreviations": {"C6H6": "benzene, C6H6"}, "about": "One reaction of two uncharged molecules in the gas. The first is a precursor for atomic layer or chemical vapour deposition, a fragment of one or the product of its earlier exchanges, and the other a co-reactant, etchant, by-product or radical that it may meet. Such reactions run where doses overlap, and are only analogues of those on a surface. The reaction was listed by rule, so the same pair may react faster in another way, and its molecules may never have been made. Each is taken as a monomer, though some, such as BH3 and many of Al's, dimerise. Formulas show which atoms are joined, and no multiple bonds.", "method": {"program": "PySCF 2.15.1, in Gaussian basis sets with density fitting. Elements beyond Kr have scalar-relativistic core potentials, and lighter ones no relativity.", "search": "The learned potential OrbMol-v2 searched each molecule's shapes, conformers and spins. It sought the path from random guesses with the bonds half made, and by drawing the free molecules together, and followed each saddle down on both sides. Isomers of one complex are taken to interconvert freely.", "structures": "The lowest few forms of each molecule and the lowest path's saddles were relaxed in ωB97X-D3(BJ), in def2-TZVP with def2-SVP on C and H. So were that path's intermediates, and the reactants' complex and the deepest one where the potential binds them by over 34 kJ/mol, in one whole spin. That functional also gave the harmonic vibrations (by finite differences), the dipoles, the Mayer bond orders and the Hirshfeld charges, whose free atoms are spherical, spin-restricted Hartree–Fock ones. A structure that is marked as repeated is ωB97X-V's instead, as are its vibrations.", "energies": "Single points on those structures in def2-TZVPD, with no counterpoise correction. ωB97M-V is the main method, and each molecule has the spin that is lowest in it. Open shells are unrestricted, and so is a singlet saddle, pair's complex or molecule with a partly filled d shell, where ωB97X-D3(BJ) finds that lower. Those states were tested for stability only in that functional, from which the others start. The d⁰ molecules of Cr, Ru and Os were tested too, unless a doubt says otherwise, but are taken as open shells only where all four functionals prefer that by 8 kJ/mol or more, since exact exchange favours it. Other singlet molecules are restricted and untested. r²SCAN has no exact exchange, and usually puts barriers too low. Spin–orbit coupling is left out, but for the levels of free O, OH and halogen atoms, which are from separate first-order PBE0 runs in our DFT code.", "CCSD(T)": "On restricted Hartree–Fock orbitals with a frozen core, in def2-TZVPP, plus MP2's change on going to def2-QZVPP. It isn't extrapolated to a complete basis. Transition metals' outer s and p shells, and the d shells of Ga to Br and In to I, are correlated in these valence bases with no counterpoise correction, which overbinds their saddles and complexes (by up to 26 kJ/mol, or 39%, in a few tests in MP2).", "thermal_terms": "Ideal gases at 1 bar, of rigid rotors with unscaled harmonic vibrations, each in one conformer. The entropy of modes under about 100 cm⁻¹ is damped by Grimme's formula. All the methods share these terms.", "rates": "Transition-state theory from the free reactants over each saddle, with Eckart's tunnelling. That is in series with their meeting, as hard spheres 5 Å across, and with the products' parting, by detailed balance with such a meeting (or for a single product, with its falling apart at kT/h). They're forward rates, in the limit of high pressure, with any complex in a steady state. An error of 10 kJ/mol changes one eightfold at 300 °C. The shared entropies' error can be tenfold too, and isn't in the spread."}, "known_errors": ["Against measurements on small molecules, ωB97M-V missed three of our five marks. Its reaction enthalpies are off by 7 kJ/mol on average (8%) in 27 cases with no transition metal, which passed, and by 20 (24%) in 14 with one, which missed. Its 16 rates of abstraction are off threefold on average, which passed. Its 12 other rates are off twentyfold, and their changes between like cases by 106%, which missed. The worst are its only two of transition metals: Ti(NMe2)4 with NH3 is ten million times too slow, for no known reason, and Fe(CO)4 with H2, which changes spin, 20,000 times too fast. Its 20 activation energies are off by 7 kJ/mol (42%), which missed. In that order CCSD(T), which lacks that Ti case, is off by 6%, 16%, elevenfold, eightfold and 21%. Four more cases have no calculated rate. Nearly all the rates are of silanes and germanes, and none is of Mo, W, Ru, Rh or Ir, nor of an exchange between centres, a silylation, an addition to an oxo or a transfer of O.", "In 47 random cases with a rate, most of them small, a separate search from other random starts gave one over ten times higher in 1 (2%), by 300,000 times, and over ten times lower in 2.", "DFT refines only the potential's lowest saddle for a stage, unless that fails. "], "molecules": {"Ru(C6H6)": {"repeated": "So it was repeated in ωB97X-V, which gave any structure and vibrations here. ", "spin": "triplet", "other_spins_over_it_kJ_mol": {"singlet, as one determinant that mixes spins (⟨S²⟩ is 1.01 in ωB97M-V), so the pure spin's gap can be twice this": {"ωB97M-V": 33.9, "PW6B95-D3(BJ)": 31.0, "PBE0-D3(BJ)": 33.7, "r²SCAN-D4": 37.4}}, "charges_e": ["Ru +0.20"], "dipole_D": 0.64, "symmetry_number": 6}, "HCl": {"spin": "singlet", "reacting_bonds": ["Cl–H 1.28 Å, order 0.99"], "charges_e": ["Cl -0.13"], "dipole_D": 1.26, "symmetry_number": 1}, "RuH(C6H6)Cl": {"spin": "singlet", "reacting_bonds": ["Ru–Cl 2.27 Å, order 0.90", "Ru–H 1.59 Å, order 0.92"], "charges_e": ["Ru +0.32"], "dipole_D": 6.32, "symmetry_number": 1}}, "the_parted_bond_in_the_product": "Cl–H 2.72 Å, order 0.00", "reaction_enthalpy_at_298_K_kJ_mol": {"ωB97M-V": -218.2, "PW6B95-D3(BJ)": -220.7, "PBE0-D3(BJ)": -222.9, "r²SCAN-D4": -254.7, "CCSD(T)": -239.6, "range": "36.5 kJ/mol, 16% of their mean size", "signs": "agree"}, "of_which_zero_point_kJ_mol": 11.6, "reaction_entropy_at_298_K_J_mol_K": -131.8, "ωB97M-V_reaction_free_energy_at_1_bar_kJ_mol": {"100 °C": -168.6, "200 °C": -154.7, "300 °C": -140.7, "400 °C": -126.8}, "paths": [{"whole_spin": "singlet", "tries": 176, "path": "The lowest found. A lower one may exist.", "stages": [{"saddle_between": "the reactants' complex and the product, by descents on the potential, whose saddle is like this one", "imaginary_mode_cm-1": "433i", "enthalpy_over_the_free_reactants_at_298_K_kJ_mol": {"ωB97M-V": -8.1, "PW6B95-D3(BJ)": -8.9, "PBE0-D3(BJ)": -11.0, "r²SCAN-D4": -20.8, "range": "12.7 kJ/mol, 104% of their mean size", "signs": "agree"}, "of_which_zero_point_kJ_mol": 1.6, "entropy_at_298_K_J_mol_K": -108.4, "parting": ["Cl–H 1.29 Å, order 0.92"], "forming": ["Ru–Cl 2.55 Å, order 0.34", "Ru–H 2.55 Å, order 0.04"], "charge_on_the_first_reactants_atoms_e": -0.12, "spin_on_them": 0.01, "structure_Å": "Ru 0.00 0.00 0.00; C -2.13 -0.25 0.41; H -2.61 -0.78 1.24; C -1.84 1.14 0.53; H -2.10 1.69 1.43; C -1.18 1.80 -0.55; H -0.91 2.86 -0.45; C -0.85 1.10 -1.75; H -0.35 1.63 -2.57; C -1.16 -0.28 -1.86; H -0.90 -0.83 -2.77; C -1.79 -0.96 -0.78; H -2.00 -2.03 -0.86; Cl 2.28 0.77 0.83; H 1.46 1.08 1.78"}]}, {"whole_spin": "triplet", "tries": 80, "path": "The lowest found. A lower one may exist.", "stages": [{"repeated": "So it was repeated in ωB97X-V, which gave any structure and vibrations here.", "no_barrier": "On the potential the free reactants can fall together into the product with no barrier. ωB97X-V single points at 22 places on that approach, from -7 to -178 kJ/mol over those molecules in their lowest spins (with the zero of the first run), show none over 4 kJ/mol, though one between two of them wouldn't show, and that functional and basis tend to bind more than ωB97M-V does."}], "lowest_complexes_found": [{"what": "the reactants' complex", "enthalpy_over_the_free_reactants_at_298_K_kJ_mol": {"ωB97M-V": -43.1, "PW6B95-D3(BJ)": -41.7, "PBE0-D3(BJ)": -47.3, "r²SCAN-D4": -59.9, "range": "18.2 kJ/mol, 38% of their mean size", "signs": "agree"}, "entropy_at_298_K_J_mol_K": -99.6, "parting": ["Cl–H 1.29 Å, order 0.94"], "forming": ["Ru–Cl 2.48 Å, order 0.36", "Ru–H 3.11 Å, order 0.00"], "charge_on_the_first_reactants_atoms_e": -0.15, "spin_on_them": 1.93}]}], "rates": {"whole_spin": "triplet", "no_saddle": "The methods enter only by the reaction's free energy, so their agreement says nothing of the rate's error.", "°C": [100, 200, 300, 400], "log10_rate_constant_cm3_per_molecule_and_s": {"hard spheres": [-9.4, -9.3, -9.3, -9.3]}, "ωB97M-V_log10_chance_per_collision": [0.0, 0.0, 0.0, 0.0], "ωB97M-V_limited_at_300_°C_by": "the reactants' meeting, so this is only a ceiling, and the need to line up can make the real rate far lower"}, "doubts": ["A single product has to lose its energy in collisions, so at a reactor's low pressure the rate can be far lower, or the product may fall apart in another way.", "Some of these results are doubtful; see the notes after them."], "notes_on_the_results": {"doubts": ["The singlet saddle mixes spins (⟨S²⟩ is 0.96 in ωB97M-V, for 0), so one determinant describes it poorly, and nothing was projected out.", "The rate is the triplet path's, which the products in their lowest spins can reach only by a change of spin. That crossing wasn't calculated, and can make it far slower, unless they can first form in that spin at little cost."]}, "run_times": ["search over shapes, conformers and spins, with the learned potential OrbMol-v2, 3 runs (2 to 15 atoms): 10 to 76 s each on 4 vCPUs (AMD EPYC).", "ωB97X-D3(BJ) relaxations and vibrations, and single points in four functionals, in PySCF, 2 runs (13 to 15 atoms): 1,203 to 1,569 s each on 8 vCPUs (AMD EPYC).", "ωB97X-D3(BJ) relaxations and vibrations, and single points in four functionals, in PySCF (2 atoms): 8 s on 4 vCPUs (AMD EPYC).", "search for a reaction's path, with the learned potential OrbMol-v2, 3 runs (15 atoms): 195 to 219 s each on 16 vCPUs (Intel Xeon).", "ωB97X-D3(BJ) saddle search and vibrations, and single points in four functionals, in PySCF (15 atoms): 1,482 s on 8 vCPUs (AMD EPYC).", "ωB97X-D3(BJ) single points along a path, and a saddle search from its top, in PySCF (15 atoms): 3,067 s on 8 vCPUs (AMD EPYC).", "ωB97X-V single points along a path, in PySCF (15 atoms): 1,075 s on 32 vCPUs (AMD EPYC).", "ωB97X-D3(BJ) relaxation of a complex, its vibrations, and single points in four functionals, in PySCF (15 atoms): 1,118 s on 8 vCPUs (AMD EPYC).", "ωB97X-V relaxations and vibrations, and single points in four functionals, in PySCF (13 atoms): 893 s on 16 vCPUs (AMD EPYC).", "CCSD(T) in a triple-zeta basis, and MP2 in that and a quadruple-zeta one, in PySCF, 2 runs (13 to 15 atoms): 2,642 to 8,299 s each on 32 vCPUs (AMD EPYC, Intel Xeon).", "CCSD(T) in a triple-zeta basis, and MP2 in that and a quadruple-zeta one, in PySCF (2 atoms): 4 s on 4 vCPUs (AMD EPYC)."]}